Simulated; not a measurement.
{"formula": "Ge3(BF4)F5", "space_group": "P2_1/c", "property": "effective masses", "method": {"name": "r²SCAN+rVV10 without spin–orbit coupling or phonons, as the bare bands' conductivity masses, averaged over each edge's carriers at 300 K", "program": "The DFT code and BoltzTraP2 26.3.1"}, "notes": ["The layers lie in the bc plane.", "A carrier's mass is the harmonic mean over directions.", "The distance to the next band is the least at one k-point, among the states within 0.1 eV of the edge.", "Coordinates of k are in the reciprocal axes of the conventional cell.", "The remaining notes are on the crystal's structure and ground state.", "The gap of a halide in r²SCAN+rVV10 is typically 25 to 35% too narrow, by our tests."], "caution": "Some of these results are doubtful; see the notes after them.", "values": {"electron_mass_mₑ": 5.7, "electron_masses_by_direction_mₑ": {"along b": 4.8, "at 14° from the normal to the ab plane": 5.1, "at 14° from a": 8.2}, "electron_mass_within_layers_mₑ": 5.0, "electron_density_of_states_mass_mₑ": 6.9, "effective_density_of_conduction_states_at_300_K_per_cm3": 4.5e+20, "conduction_bottom_at": "near k = (0.02, 0, −0.26)", "distance_to_the_next_conduction_band_eV": 0.0, "hole_mass_mₑ": 7.9, "hole_masses_by_direction_mₑ": {"at 3° from the normal to the ab plane": 4.2, "at 3° from a": 12, "along b": 16}, "hole_mass_within_layers_mₑ": 6.6, "hole_density_of_states_mass_mₑ": 7.3, "effective_density_of_valence_states_at_300_K_per_cm3": 4.9e+20, "valence_top_at": "zone-boundary point k = (0.5, 0, 0)", "distance_to_the_next_valence_band_eV": 0.0}, "structure": {"cell": {"a": 9.659, "b": 7.467, "c": 10.111, "beta": 97.38}, "sites": [["Ge", "4e", 0.0756, 0.181, 0.1951], ["Ge", "4e", 0.1932, 0.6627, 0.0518], ["Ge", "4e", 0.3224, 0.0915, 0.9437], ["B", "4e", 0.4195, 0.5657, 0.8079], ["F", "4e", 0.0239, 0.6297, 0.9041], ["F", "4e", 0.0666, 0.753, 0.1611], ["F", "4e", 0.1836, 0.1265, 0.7824], ["F", "4e", 0.1815, 0.6029, 0.4644], ["F", "4e", 0.2119, 0.2689, 0.5396], ["F", "4e", 0.3427, 0.0794, 0.3509], ["F", "4e", 0.3568, 0.6113, 0.6767], ["F", "4e", 0.4092, 0.7118, 0.892], ["F", "4e", 0.4433, 0.0183, 0.6962]], "relaxed_in": "r²SCAN+rVV10", "starting_structure": "a guess, made by putting other elements into another crystal's structure, and relaxing or resizing it with learned potentials"}, "ground_state": {"method": "r²SCAN+rVV10", "program": "dft", "energy_above_hull_meV_per_atom": 7, "magnetic_order": "none"}, "notes_on_the_results": {"notes": ["HSE06 puts the conduction bottom at zone-boundary point k = (0.5, 0.5, 0), so the electrons' masses may differ from these."], "on_the_method": {"known_error": "We have no test on bands as narrow as its electrons' and holes', whose masses depend strongly on the functional, and whose real carriers often hop as small polarons."}}, "run_times": {"this_property": ["r²SCAN+rVV10 single point with band energies, 7 runs (52 atoms, 18 k-points): from 10 s (bands at 1 k-point) to 2.2 min (bands at 320 k-points) on 16 vCPUs (AMD EPYC), summing to 7.7 min.", "BoltzTraP2, band interpolation and Boltzmann transport (52 atoms, 16 bands, 470 irreducible k-points): 13 s on 4 vCPUs (AMD EPYC).", "Together these used 2.1 vCPU-hours."]}}